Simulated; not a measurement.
{"reaction": "RhH(PF3)3 + HCl → RhH2Cl(PF3)3", "what": "Oxidative addition in the gas: the metal inserts into the Cl–H bond of HCl.", "about": "One reaction of two uncharged molecules in the gas. The first is a precursor for atomic layer or chemical vapour deposition, a fragment of one or the product of its earlier exchanges, and the other a co-reactant, etchant, by-product or radical that it may meet. Such reactions run where doses overlap, and are only analogues of those on a surface. The reaction was listed by rule, so the same pair may react faster in another way, and its molecules may never have been made. Each is taken as a monomer, though some, such as BH3 and many of Al's, dimerise. Formulas show which atoms are joined, and no multiple bonds.", "method": {"program": "PySCF 2.15.1, in Gaussian basis sets with density fitting. Elements beyond Kr have scalar-relativistic core potentials, and lighter ones no relativity.", "search": "The learned potential OrbMol-v2 searched each molecule's shapes, conformers and spins. It sought the path from random guesses with the bonds half made, and by drawing the free molecules together, and followed each saddle down on both sides. Isomers of one complex are taken to interconvert freely.", "structures": "The lowest few forms of each molecule and the lowest path's saddles were relaxed in ωB97X-D3(BJ), in def2-TZVP with def2-SVP on C and H. So were that path's intermediates, and the reactants' complex and the deepest one where the potential binds them by over 34 kJ/mol, in one whole spin. That functional also gave the harmonic vibrations (by finite differences), the dipoles, the Mayer bond orders and the Hirshfeld charges, whose free atoms are spherical, spin-restricted Hartree–Fock ones.", "energies": "Single points on those structures in def2-TZVPD, with no counterpoise correction. ωB97M-V is the main method, and each molecule has the spin that is lowest in it. Open shells are unrestricted, and so is a singlet saddle, pair's complex or molecule with a partly filled d shell, where ωB97X-D3(BJ) finds that lower. Those states were tested for stability only in that functional, from which the others start. The d⁰ molecules of Cr, Ru and Os were tested too, unless a doubt says otherwise, but are taken as open shells only where all four functionals prefer that by 8 kJ/mol or more, since exact exchange favours it. Other singlet molecules are restricted and untested. r²SCAN has no exact exchange, and usually puts barriers too low. Spin–orbit coupling is left out, but for the levels of free O, OH and halogen atoms, which are from separate first-order PBE0 runs in our DFT code.", "thermal_terms": "Ideal gases at 1 bar, of rigid rotors with unscaled harmonic vibrations, each in one conformer. The entropy of modes under about 100 cm⁻¹ is damped by Grimme's formula. All the methods share these terms.", "rates": "Transition-state theory from the free reactants over each saddle, with Eckart's tunnelling. That is in series with their meeting, as hard spheres 5 Å across, and with the products' parting, by detailed balance with such a meeting (or for a single product, with its falling apart at kT/h). They're forward rates, in the limit of high pressure, with any complex in a steady state. An error of 10 kJ/mol changes one eightfold at 300 °C. The shared entropies' error can be tenfold too, and isn't in the spread."}, "known_errors": ["Against measurements on small molecules, ωB97M-V missed three of our five marks. Its reaction enthalpies are off by 7 kJ/mol on average (8%) in 27 cases with no transition metal, which passed, and by 20 (24%) in 14 with one, which missed. Its 16 rates of abstraction are off threefold on average, which passed. Its 12 other rates are off twentyfold, and their changes between like cases by 106%, which missed. The worst are its only two of transition metals: Ti(NMe2)4 with NH3 is ten million times too slow, for no known reason, and Fe(CO)4 with H2, which changes spin, 20,000 times too fast. Its 20 activation energies are off by 7 kJ/mol (42%), which missed. In that order CCSD(T), which lacks that Ti case, is off by 6%, 16%, elevenfold, eightfold and 21%. Four more cases have no calculated rate. Nearly all the rates are of silanes and germanes, and none is of Mo, W, Ru, Rh or Ir, nor of an exchange between centres, a silylation, an addition to an oxo or a transfer of O.", "In 47 random cases with a rate, most of them small, a separate search from other random starts gave one over ten times higher in 1 (2%), by 300,000 times, and over ten times lower in 2.", "DFT refines only the potential's lowest saddle for a stage, unless that fails. "], "molecules": {"RhH(PF3)3": {"spin": "singlet", "charges_e": ["Rh -0.06"], "dipole_D": 0.25, "symmetry_number": 2}, "HCl": {"spin": "singlet", "reacting_bonds": ["Cl–H 1.28 Å, order 0.99"], "charges_e": ["Cl -0.13"], "dipole_D": 1.26, "symmetry_number": 1}, "RhH2Cl(PF3)3": {"spin": "singlet", "reacting_bonds": ["Rh–Cl 2.42 Å, order 0.80", "Rh–H 1.58 Å, order 0.79"], "charges_e": ["Rh +0.09"], "dipole_D": 3.55, "symmetry_number": 1}}, "the_parted_bond_in_the_product": "Cl–H 2.99 Å, order 0.00", "reaction_enthalpy_at_298_K_kJ_mol": {"ωB97M-V": -62.4, "PW6B95-D3(BJ)": -49.4, "PBE0-D3(BJ)": -60.5, "r²SCAN-D4": -76.9, "range": "27.5 kJ/mol, 44% of their mean size", "signs": "agree"}, "of_which_zero_point_kJ_mol": 11.8, "reaction_entropy_at_298_K_J_mol_K": -155.9, "ωB97M-V_reaction_free_energy_at_1_bar_kJ_mol": {"100 °C": -3.9, "200 °C": 12.3, "300 °C": 28.5, "400 °C": 44.7}, "paths": [{"whole_spin": "singlet", "tries": 128, "path": "The lowest found. A lower one may exist.", "stages": [{"imaginary_mode_cm-1": "794i", "enthalpy_over_the_free_reactants_at_298_K_kJ_mol": {"ωB97M-V": 19.3, "PW6B95-D3(BJ)": 24.2, "PBE0-D3(BJ)": 10.5, "r²SCAN-D4": -4.3, "range": "28.5 kJ/mol, 196% of their mean size", "signs": "differ"}, "of_which_zero_point_kJ_mol": 0.6, "entropy_at_298_K_J_mol_K": -145.5, "parting": ["Cl–H 1.58 Å, order 0.43"], "forming": ["Rh–Cl 2.47 Å, order 0.57", "Rh–H 1.69 Å, order 0.47"], "charge_on_the_first_reactants_atoms_e": 0.13, "structure_Å": "Rh 0.00 0.00 0.00; F -2.72 -1.92 0.27; P -1.84 -0.86 1.02; F -1.63 -1.63 2.36; F -3.00 0.09 1.48; F 0.99 -0.76 -3.00; P 0.54 -1.37 -1.64; F 1.71 -2.39 -1.44; F -0.55 -2.34 -2.19; F 0.48 3.14 -0.68; P 0.06 2.16 0.46; F -1.27 2.86 0.87; F 0.99 2.68 1.59; H -0.90 0.55 -1.14; Cl 1.82 -0.66 1.53; H 1.68 0.13 0.17"}]}], "rates": {"°C": [100, 200, 300, 400], "log10_rate_constant_cm3_per_molecule_and_s": {"ωB97M-V": [-16.6, -15.9, -15.5, -15.2], "PW6B95-D3(BJ)": [-17.3, -16.5, -15.9, -15.5], "PBE0-D3(BJ)": [-15.4, -15.0, -14.7, -14.5], "r²SCAN-D4": [-13.5, -13.5, -13.4, -13.4], "range": [3.8, 3.0, 2.5, 2.1]}, "ωB97M-V_log10_chance_per_collision": [-7.2, -6.6, -6.2, -5.9], "ωB97M-V_limited_at_300_°C_by": "a saddle", "ωB97M-V_tunnelling_factor_at_the_highest_saddle": [1.5, 1.3, 1.2, 1.1]}, "doubts": ["A single product has to lose its energy in collisions, so at a reactor's low pressure the rate can be far lower, or the product may fall apart in another way."], "run_times": ["search over shapes, conformers and spins, with the learned potential OrbMol-v2, 3 runs (2 to 16 atoms): 10 to 59 s each on 4 vCPUs (AMD EPYC, Intel Xeon).", "ωB97X-D3(BJ) relaxations and vibrations, and single points in four functionals, in PySCF, 2 runs (14 to 16 atoms): 2,418 to 5,116 s each on 32 vCPUs (AMD EPYC).", "ωB97X-D3(BJ) relaxations and vibrations, and single points in four functionals, in PySCF (2 atoms): 8 s on 4 vCPUs (AMD EPYC).", "search for a reaction's path, with the learned potential OrbMol-v2, 2 runs (16 atoms): 326 to 365 s each on 16 vCPUs (Intel Xeon).", "ωB97X-D3(BJ) saddle search and vibrations, and single points in four functionals, in PySCF (16 atoms): 1,629 s on 32 vCPUs (AMD EPYC)."]}